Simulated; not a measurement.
{"formula": "La3BiSn4O14", "space_group": "R-3m", "property": "lattice thermal conductivity", "of": {"temperature_K": 300}, "method": {"name": "harmonic phonons by finite displacements in r²SCAN", "program": "Our DFT code for the forces and phonopy 4.13 for the interpolation, with our own scripts for the force constants and sums", "known_error": "In our tests of r²SCAN, 11 of 136 crystals with a measured structure had an imaginary mode, and in 7 crystals whose lowest mode was at 20i to 73i cm⁻¹, VASP's lay within 9 cm⁻¹ of it."}, "notes": ["The vibrations are calculated without spin–orbit coupling, which can shift them with such heavy atoms."], "caution": "Some of these results are doubtful; see the notes after them.", "values": {"conductivity_W_per_m_K": null}, "structure": {"cell": {"a": 7.58, "c": 18.472}, "sites": [["La", "9d", 0.5, 0, 0.5], ["Bi", "3a", 0, 0, 0], ["Sn", "3b", 0, 0, 0.5], ["Sn", "9e", 0.5, 0, 0], ["O", "6c", 0, 0, 0.1237], ["O", "18h", 0.1369, 0.8631, 0.4435], ["O", "18h", 0.1366, 0.8634, 0.6931]], "relaxed_in": "r²SCAN", "starting_structure": "a guess, made by putting other elements into another crystal's structure, and relaxing or resizing it with learned potentials"}, "ground_state": {"method": "r²SCAN", "program": "our DFT code", "energy_above_hull_meV_per_atom": 2, "magnetic_order": "none"}, "notes_on_the_results": {"notes": ["No conductivity was calculated, since the Boltzmann equation needs every phonon to be real.", "There are imaginary modes at 4 of the 4 wavevectors that were calculated. The lowest calculated mode is 66i cm⁻¹ at Γ. It has 66% of its kinetic energy on Bi, 14% on O and 11% on La, and moves the atoms mostly perpendicular to c. Bi moves furthest. So the crystal would distort at 0 K, unless zero-point motion prevents it. Heat can make such a structure stable, which harmonic phonons can't show.", "The remaining notes are on the crystal's structure and ground state.", "Without spin–orbit coupling, a wide gap in r²SCAN of an oxide of Bi is typically within about 10% of the measured edge of absorption."]}, "run_times": {"this_property": ["Our DFT code, r²SCAN single point (22 atoms, 4×4×4 k-mesh): 16 s on 4 vCPUs (AMD EPYC).", "Our DFT code, r²SCAN single point, 70 runs: from 12 s (22 atoms, 4×4×4 k-mesh) to 43 s (44 atoms, 32 k-points) on 16 vCPUs (AMD EPYC), summing to 29 min.", "Our DFT code, r²SCAN DFPT permittivity and Born charges with their ground state (22 atoms, 3×3×3 k-mesh, further k-points of its own for the field's response): 17 s on 16 vCPUs (AMD EPYC).", "phonopy, phonon spectrum and thermal properties from given force constants (22 atoms): 5 s on 4 vCPUs (AMD EPYC).", "phonopy, phonon density of states from given force constants (22 atoms): 3 s on 4 vCPUs (AMD EPYC).", "Together these used 7.9 vCPU-hours."]}}